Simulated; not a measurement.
{"formula": "LaCoPN", "space_group": "P4/nmm", "property": "orbital make-up of the electronic states", "method": {"name": "r²SCAN, with Löwdin's projections of the states", "program": "our DFT code", "known_error": "In our tests on 61 crystals, our DFT code and VASP agreed within 0.05 eV on a centre and 1 point on a share nine times in ten, but another choice of orbitals often changes a share by 10 to 60% of itself, and typically moves a centre by 0.1 eV, or by 0.3 for an early metal's d and 0.7 for a metal's p."}, "notes": ["Our DFT code projects the states on free atoms' orbitals, made orthogonal by Löwdin's method, and our own script averages over energy, so counts and shares are approximate.", "A shell's centre is the mean energy of the middle 80% of its filled states, over all its element's atoms, and its marks are the means around their 10% and 90% points. Its count includes its share of the bonds, so a formally empty shell has one too.", "What a shell has below the lowest energy that is counted, as in the 2s bands of N, O and F, is left out, so its count can be short.", "Energies are from the Fermi level, and states are counted down to −12 eV. A shell may have gaps between its marks, so its centre is a mean and needn't be a level. Weight in a distant band can pull a mark far out, and the centre too.", "Densities of states are of both spins, and are converged to about 5%, except beside narrow peaks and in dips. Those at the Fermi level are averaged over about 0.1 eV, so beside a steep edge they take in its tail.", "The rest of the states lies in shells that aren't named, such as most elements' outer s, or in no orbital, as between the atoms. Most metals' empty p shells aren't projected on, so their neighbours' counts and shares take in part of that weight.", "The d shell of La is wide enough to take in part of the neighbours' states, so its weight in the filled states and at the Fermi level can be too high.", "The f shell of La is empty in the free atom, so its count is mixed in from other states, and its weight in the filled states and at the Fermi level depends much on the projection.", "The remaining notes are on the crystal's structure and ground state.", "r²SCAN can give a metal moments that are too large, or that the real one lacks, and can choose the wrong order."], "caution": "The crystal's structure or ground state is in some doubt; see the notes after the results.", "structure": {"origin_choice": 2, "cell": {"a": 3.798, "c": 8.029}, "sites": [["La", "2c", 0.25, 0.25, 0.3295], ["Co", "2a", 0.75, 0.25, 0], ["P", "2c", 0.25, 0.25, 0.8581], ["N", "2c", 0.25, 0.25, 0.6432]], "relaxed_in": "r²SCAN", "starting_structure": "a guess, made by putting other elements into another crystal's structure, and relaxing or resizing it with learned potentials"}, "values": {"filled_shells": {"La 5d": {"electrons_per_atom": 1.7, "centre_eV": -3.5, "lower_mark_eV": -7.4, "upper_mark_eV": -0.5}, "La 4f": {"electrons_per_atom": 0.2, "centre_eV": -2.59, "lower_mark_eV": -6.3, "upper_mark_eV": -0.3}, "Co 3d": {"electrons_per_atom": 8.0, "centre_eV": -2.19, "lower_mark_eV": -4.6, "upper_mark_eV": -0.7}, "P 3p": {"electrons_per_atom": 3.1, "centre_eV": -5.27, "lower_mark_eV": -7.6, "upper_mark_eV": -2.3}, "N 2p": {"electrons_per_atom": 4.0, "centre_eV": -4.06, "lower_mark_eV": -6.1, "upper_mark_eV": -2.2}}, "states_at_the_fermi_level_per_eV_per_atom": 0.38, "mean_states_per_eV_per_atom_in_ranges_from_the_fermi_level": {"−1.5 to 0 eV": 0.52, "−0.3 to 0 eV": 0.42, "0 to 0.3 eV": 0.34, "0 to 1.5 eV": 0.32}, "shares_at_the_fermi_level_percent": {"Co 3d": 42, "La 5d": 25, "P 3p": 12, "N 2p": 7, "La 4f": 6, "the rest": 8}, "states_at_the_fermi_level_per_eV_per_atom_of_its_element": {"La 5d": 0.38, "La 4f": 0.093, "Co 3d": 0.63, "P 3p": 0.18, "N 2p": 0.1}}, "ground_state": {"method": "r²SCAN", "program": "our DFT code", "energy_above_hull_meV_per_atom": 0, "magnetic_order": "ferromagnetic", "kind_of_order_is_decided_in_this_method": false}, "notes_on_the_results": {"notes": ["Within 1.5 eV of the Fermi level the density of states, per eV and atom and averaged over about 0.1 eV, is highest (1.06) at the lower end of that range. Within 1.5 eV of the Fermi level it is lowest (0.19) at +0.60 eV.", "The remaining notes are on the crystal's structure and ground state.", "The magnetic order is undecided, since the lowest states are too close to rank with confidence."]}, "run_times": {"this_property": ["Our DFT code, r²SCAN single point with density of states (8 atoms, 405 k-points, 2,312-point k-mesh for the density of states, spin-polarised): 23 s on 16 vCPUs (AMD EPYC)."]}}